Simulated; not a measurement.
{"material": "C222₁ Y₃TaO₇(100) on F-43m ScNiSb(110)", "family": "junctions of semiconductors and insulators", "design": {"substrate": "ScNiSb", "film": "Y3TaO7", "fit": 1}, "method": "One abrupt interface between two stoichiometric slabs in vacuum, at 0 K, with the film strained to the substrate. Indices are on the axes of each space group's standard setting. Each crystal was relaxed beforehand in r²SCAN+rVV10 in VASP. The learned potential PET-MAD ranked its faces and endings, and with D3 chose the arrangement, and but for magnetic metals and some other magnets set the film's thinning and inner displacements and each slab's far face, which DFT holds as they are. r²SCAN+rVV10 in our DFT code (PAW, 480 eV, dipole correction) relaxed up to 6 Å on each side of the interface, and the same atoms of each slab alone, for up to three pairs of endings. The values are those of the pair with the highest work of separation less the cost of its two cuts, which is the potential's less what the bare slabs gain in DFT. Band edges are those of the unstrained bulk crystals in HSE06, plus any spin–orbit shift from r²SCAN in VASP, lined up by the atoms' potentials in each slab's middle, and followed to the interface along any field there.", "check_against_measurements": {"summary": "The valence offsets were compared with published measurements on 103 pairs, whatever face was measured, and the conduction offsets on 40, many of them derived from measured gaps. They were 0.91 and 0.93 eV off (root mean square). Half of the valence offsets were within 0.38 eV, but 19 missed by over 1 eV, and the worst by 3.9 eV. Sorted afterwards, those with a face that is said to be made neutral by a partly filled plane, or with a warning of a field, did no better than predicting no change, and those with a gap of over 6 eV were about 1.2 eV off. The work and the dipole are unchecked. About a fifth of the library was added after this comparison: most of its magnets, ordered alloys and semimetals, every crystal of over 24 atoms, and those with Pr, Nd or a noble gas.", "properties": {"valence offset": {"bar": "missed, with a mean error in a change of 0.92 eV, against a bar of 0.35 and 1.76 for predicting no change", "least_change_taken_as_resolved": "0.95 eV"}, "conduction offset": {"bar": "missed, with a mean error in a change of 0.70 eV, against a bar of 0.35 and 1.42 for predicting no change", "least_change_taken_as_resolved": "0.95 eV"}}}, "known_limit": "Our DFT code often warns that a k-mesh, which is shifted off Γ, lacks the crystal's symmetry. For 107 bulk crystals with that warning, the HSE06 gaps were within 0.1 eV of VASP's. Its effect on the slabs is untested.", "warnings": ["Nothing tests how far the two crystals would react in time, or whether this interface could be grown. Other faces, endings or oxygen contents can give very different values."], "caution": "Some of these results are doubtful; see the notes after them.", "substrate": {"formula": "ScNiSb", "space_group": "F-43m", "lattice_lengths_A": [6.066, 6.066, 6.066], "face": "(110)", "cells_in_the_ending": 1, "outer_planes_before_relaxing": "ScNiSb, ScNiSb at 2.1 Å", "on_the_relaxed_bare_face": "each element's outermost atom lies at a depth of 0.0 Å for Sb, 0.2 Å for Sc and 0.3 Å for Ni", "hse06_gap_eV": 0.36, "r2scan_rvv10_gap_without_spin_orbit_coupling_eV": 0.35, "spin_orbit_coupling_included": true, "bare_ionisation_energy_eV": 4.02, "bare_electron_affinity_eV": 3.66}, "film": {"formula": "Y3TaO7", "space_group": "C222_1", "lattice_lengths_A": [7.451, 10.467, 7.424], "face": "(100)", "cells_in_the_ending": 1, "outer_planes_before_relaxing": "Y₂, O₄ at 0.5 Å, YTa₂O₆ at 2.0 Å, Y at 2.2 Å (the cut goes through a plane of Y₄O₂, and leaves it partly filled, with Y₂)", "on_the_relaxed_bare_face": "each element's outermost atom lies at a depth of 0.0 Å for O, 0.1 Å for Y and 1.6 Å for Ta", "note": "The lattice lengths are the unstrained crystal's, and the bare levels the strained film's.", "hse06_gap_eV": 5.07, "r2scan_rvv10_gap_without_spin_orbit_coupling_eV": 4.06, "spin_orbit_coupling_included": true, "bare_ionisation_energy_eV": 5.71, "bare_electron_affinity_eV": 0.64}, "fit": "1 cell of Y₃TaO₇(100) on 3 of ScNiSb(110), with [001] along [1-1-2], in 78.1 Å² and 209 atoms; the film is strained by +0.4% and +0.1% in the plane and −0.2% along its normal", "values": {"valence_offset_eV": -3.85, "conduction_offset_eV": 0.86, "work_of_separation_J_per_m2": 1.31, "shortest_distance_across_A": 1.94, "interface_dipole_eV": -2.16, "alignment": "straddling (type I), with the lower conduction edge in ScNiSb and the higher valence edge in ScNiSb"}, "standard_errors": {}, "definitions": {"valence_offset_eV": "The film's valence edge less the substrate's.", "conduction_offset_eV": "The film's conduction edge less the substrate's.", "work_of_separation_J_per_m2": "The energy to part the interface into two relaxed slabs, with the film still strained.", "shortest_distance_across_A": "The shortest distance between an atom of the substrate and one of the film.", "interface_dipole_eV": "How far joining raises the film's levels against the substrate's, from where a common vacuum level puts them."}, "search": ["the learned potential PET-MAD, with D3's dispersion, relaxed 64 placings of 2 pairs of endings, and has a work of separation of 1.52 J/m² for this one", "ScNiSb ends, before relaxing and in one cell of its face, in ScNiSb, ScNiSb at 2.1 Å", "Y₃TaO₇ ends, before relaxing and in one cell of its face, in Y₂, O₄ at 0.5 Å, YTa₂O₆ at 2.0 Å, Y at 2.2 Å (the cut goes through a plane of Y₄O₂, and leaves it partly filled, with Y₂)", "Y₃TaO₇ is chiral, and the search may have laid it in either hand"], "other_endings": ["in the same DFT with Y₃TaO₇ ending in YO, YO at 0.6 Å, O₂ at 0.8 Å, YTa₂O₆ at 2.2 Å (the cut goes through a plane of Y₂O₄, and leaves it partly filled, with YO), which ranks 0.08 J/m² behind: valence offset −3.82 eV, conduction offset +0.89 eV, dipole −2.04 eV and work of separation 1.16 J/m², with a bare ionisation energy of 5.80 eV for Y₃TaO₇ and O–Sc nearest across (its joined cell's furthest atom, of Sc, moved 0.67 Å)"], "bonding": "shortest distance across 1.94 Å (O–Ni, the film's atom first); contacts within 1.17 times their covalent radii and 0.7 Å of both atoms' shortest: O–Ni 1.3 per nm² at 1.94 Å, O–Sc 5.1 per nm² at 2.03–2.35 Å, Y–Ni 1.3 per nm² at 2.56 Å, Y–Sb 5.1 per nm² at 3.14–3.41 Å, Y–Sc 1.3 per nm² at 3.77 Å", "structure": {"cell_A": [[4.289, 6.066, 0.0], [-8.578, 6.066, 0.0], [0.0, 0.0, 56.0]], "symbols": "Sc Ni Sb Sc Ni Sb Sc Ni Sb Sc Ni Sb Sc Ni Sb Sc Ni Sb Sc Ni Sb Sc Ni Sb Sc Ni Sb Sc Ni Sb Sc Ni Sb Sc Ni Sb Sc Ni Sb Sc Ni Sb Sc Ni Sb Sc Ni Sb Sc Ni Sb Sc Ni Sb Sc Ni Sb Sc Ni Sb Sc Ni Sb Sc Ni Sb Sc Ni Sb Sc Ni Sb Sc Ni Sb Sc Ni Sb Sc Ni Sb Sc Ni Sb Sc Ni Sb Sc Ni Sb Sc Ni Sb Sc Ni Sb Sc Ni Sb Y Y O O O O Y Ta O O O O O O Ta Y O O O O Y Y Y Y O O O O Y Ta O O O O O O Ta Y O O O O Y Y Y Y O O O O Y Ta O O O O O O Ta Y O O O O Y Y Y Y O O O O Y Ta O O O O O O Ta Y O O O O Y Y Y Y O O O O Y Ta O O O O O O Ta Y O O O O Y Y", "substrate_atoms": 99, "positions_from_the_learned_potential_A": [[-4.29, 6.03, 7.33], [-2.14, 10.52, 7.43], [-4.29, 9.08, 7.13], [-2.14, 9.09, 9.38], [-4.29, 7.57, 9.43], [-6.43, 6.08, 9.41], [-4.29, 6.07, 11.55], [-2.15, 10.61, 11.55], [-4.29, 9.1, 11.55], [-2.14, 9.1, 13.68], [-4.29, 7.58, 13.68], [-2.14, 6.07, 13.68], [-4.29, 12.13, 15.82], [-6.43, 4.55, 15.82], [-4.29, 9.1, 15.82], [-2.14, 9.1, 17.96], [-4.29, 7.58, 17.96], [-2.14, 6.07, 17.96], [-4.29, 6.07, 20.11], [-2.14, 10.62, 20.11], [-4.29, 9.1, 20.11], [-2.14, 9.1, 22.25], [-4.29, 7.58, 22.25], [-2.14, 6.07, 22.25], [-4.25, 6.06, 24.42], [-2.14, 10.61, 24.34], [-4.3, 9.09, 24.38], [-2.16, 9.04, 26.44], [-4.27, 7.57, 26.54], [-2.14, 6.05, 26.69], [-3.56, 6.32, 29.78], [-2.17, 10.57, 28.27], [-4.36, 9.13, 28.7], [-4.29, 12.1, 7.33], [2.14, 4.45, 7.43], [0.0, 3.01, 7.13], [-6.43, 9.09, 9.38], [-0.0, 1.51, 9.43], [2.14, 6.08, 9.41], [-8.58, 6.07, 11.55], [2.14, 4.55, 11.55], [-0.0, 3.03, 11.55], [-6.43, 9.1, 13.68], [-0.0, 1.52, 13.68], [-6.43, 6.07, 13.68], [-0.0, 6.07, 15.82], [2.14, 4.55, 15.82], [0.0, 3.03, 15.82], [2.14, 3.03, 17.96], [0.0, 1.52, 17.96], [-6.43, 6.07, 17.96], [0.0, 0.0, 20.11], [2.14, 4.55, 20.11], [-0.0, 3.03, 20.11], [-6.43, 9.1, 22.25], [0.0, 1.52, 22.25], [-6.43, 6.07, 22.25], [4.28, 6.06, 24.38], [2.14, 4.55, 24.38], [0.0, 3.04, 24.37], [2.15, 3.05, 26.54], [-0.0, 1.51, 26.46], [-6.39, 6.13, 26.45], [-4.25, 12.1, 28.49], [2.14, 4.61, 28.58], [0.13, 2.94, 28.74], [0.0, 6.03, 7.33], [-2.14, 4.45, 7.43], [0.0, 9.08, 7.13], [-2.14, 3.03, 9.38], [-0.0, 7.57, 9.43], [-2.15, 6.08, 9.41], [0.0, 6.07, 11.55], [-2.15, 4.55, 11.55], [-4.29, 3.03, 11.55], [-2.14, 3.03, 13.68], [0.0, 7.58, 13.68], [2.14, 6.07, 13.68], [-4.29, 6.07, 15.82], [-2.14, 4.55, 15.82], [0.0, 9.1, 15.82], [-2.14, 3.03, 17.96], [-0.0, 7.58, 17.96], [2.14, 6.07, 17.96], [0.0, 6.07, 20.11], [-2.14, 4.55, 20.11], [-0.0, 9.1, 20.11], [-2.14, 3.03, 22.25], [-0.0, 7.58, 22.25], [2.14, 6.07, 22.25], [-0.03, 6.05, 24.4], [-2.15, 4.55, 24.41], [0.01, 9.08, 24.37], [-2.1, 3.03, 26.53], [-0.02, 7.53, 26.47], [2.09, 6.09, 26.53], [0.04, 6.11, 29.05], [-2.05, 4.48, 28.71], [-4.29, 3.09, 28.44], [-3.48, 8.16, 48.25], [-0.43, 4.86, 48.73], [-1.56, 7.24, 48.87], [0.83, 6.47, 47.74], [-3.97, 6.03, 48.08], [-2.27, 3.77, 48.7], [1.04, 1.5, 46.84], [-3.24, 4.53, 47.27], [0.78, 3.61, 47.5], [-3.38, 10.39, 47.59], [-1.49, 5.5, 46.95], [-0.46, 9.33, 47.26], [-5.36, 8.24, 47.1], [3.48, 6.61, 46.82], [-0.67, 7.43, 47.17], [3.12, 4.47, 46.83], [-0.15, 6.98, 45.34], [-2.54, 7.96, 46.32], [-2.32, 3.46, 45.69], [-4.28, 5.19, 45.55], [-0.23, 4.55, 45.36], [-2.1, 10.23, 45.73], [2.15, 7.38, 45.25], [-4.46, 7.33, 45.18], [1.95, 4.9, 44.93], [-4.2, 9.9, 44.93], [0.22, 2.37, 44.86], [-6.71, 6.39, 45.01], [-3.3, 4.3, 43.65], [-7.52, 7.37, 43.44], [-3.35, 6.68, 43.44], [1.17, 8.06, 43.44], [-5.87, 8.47, 43.44], [3.69, 6.27, 43.43], [-1.05, 5.08, 43.44], [-1.13, 9.67, 43.44], [-5.38, 10.4, 43.43], [-1.09, 7.37, 43.25], [-4.11, 9.89, 42.06], [1.93, 4.85, 42.06], [-6.58, 6.47, 41.92], [0.11, 2.2, 41.92], [-4.42, 7.5, 41.7], [2.24, 7.24, 41.7], [-1.99, 10.35, 41.45], [-0.19, 4.39, 41.45], [-2.26, 7.95, 41.24], [0.07, 6.79, 41.24], [-4.15, 5.34, 41.1], [-2.32, 3.33, 41.11], [-7.52, 7.38, 39.89], [-3.23, 4.34, 39.72], [0.94, 3.65, 39.72], [-3.12, 11.09, 39.72], [-1.58, 5.44, 39.72], [-0.6, 9.3, 39.72], [-5.34, 8.11, 39.72], [3.16, 6.63, 39.72], [-1.09, 7.37, 39.71], [-5.38, 10.41, 39.54], [0.18, 6.85, 38.34], [-2.36, 7.88, 38.34], [-2.29, 3.44, 38.2], [-4.18, 5.24, 38.2], [-0.13, 4.47, 37.98], [-2.05, 10.27, 37.99], [2.3, 7.31, 37.73], [-4.48, 7.43, 37.73], [2.03, 4.92, 37.52], [-4.21, 9.82, 37.52], [0.14, 2.31, 37.39], [-6.61, 6.37, 37.39], [-3.23, 4.34, 36.17], [-7.52, 7.36, 36.03], [-3.27, 6.71, 36.05], [1.28, 8.13, 35.89], [-5.88, 8.46, 35.99], [3.69, 6.24, 36.0], [-1.02, 4.99, 35.94], [-1.14, 9.61, 36.05], [-5.36, 10.38, 36.02], [-1.07, 7.33, 35.9], [-4.07, 9.84, 34.69], [2.07, 4.83, 34.46], [-6.59, 6.41, 34.5], [0.1, 2.19, 34.48], [-4.34, 7.44, 34.28], [2.33, 7.18, 34.23], [-1.99, 10.27, 34.07], [-0.09, 4.35, 33.88], [-2.16, 7.96, 33.84], [0.19, 6.7, 33.83], [-4.12, 5.11, 33.98], [-2.32, 2.94, 32.88], [-7.39, 7.39, 32.54], [-3.36, 4.49, 32.29], [0.96, 3.52, 32.18], [-3.19, 10.9, 32.17], [-1.76, 5.5, 32.83], [-0.59, 9.19, 32.28], [-5.33, 8.17, 32.52], [3.25, 6.66, 32.17], [-0.99, 7.21, 32.39], [-5.5, 10.3, 32.35], [0.38, 6.81, 31.01], [-2.32, 7.45, 30.94], [-2.44, 4.38, 30.59], [-4.71, 5.47, 31.18], [-2.07, 9.83, 30.74], [-2.04, 2.01, 30.84]], "relaxed_positions_A": [[-4.29, 6.03, 7.33], [-2.14, 10.52, 7.43], [-4.29, 9.08, 7.13], [-2.14, 9.09, 9.38], [-4.29, 7.57, 9.43], [-6.43, 6.08, 9.41], [-4.29, 6.07, 11.55], [-2.15, 10.61, 11.55], [-4.29, 9.1, 11.55], [-2.14, 9.1, 13.68], [-4.29, 7.58, 13.68], [-2.14, 6.07, 13.68], [-4.29, 12.13, 15.82], [-6.43, 4.55, 15.82], [-4.29, 9.1, 15.82], [-2.14, 9.1, 17.96], [-4.29, 7.58, 17.96], [-2.14, 6.07, 17.96], [-4.29, 6.07, 20.11], [-2.14, 10.62, 20.11], [-4.29, 9.1, 20.11], [-2.14, 9.1, 22.25], [-4.29, 7.58, 22.25], [-2.14, 6.07, 22.25], [-4.25, 6.06, 24.42], [-2.13, 10.61, 24.36], [-4.3, 9.1, 24.4], [-2.16, 9.0, 26.45], [-4.26, 7.55, 26.57], [-2.15, 6.02, 26.69], [-3.56, 6.29, 29.74], [-2.2, 10.54, 28.27], [-4.37, 9.13, 28.71], [-4.29, 12.1, 7.33], [2.14, 4.45, 7.43], [0.0, 3.01, 7.13], [-6.43, 9.09, 9.38], [-0.0, 1.51, 9.43], [2.14, 6.08, 9.41], [-8.58, 6.07, 11.55], [2.14, 4.55, 11.55], [-0.0, 3.03, 11.55], [-6.43, 9.1, 13.68], [0.0, 1.52, 13.68], [-6.43, 6.07, 13.68], [0.0, 6.07, 15.82], [2.14, 4.55, 15.82], [0.0, 3.03, 15.82], [2.14, 3.03, 17.96], [0.0, 1.52, 17.96], [-6.43, 6.07, 17.96], [0.0, 0.0, 20.11], [2.14, 4.55, 20.11], [0.0, 3.03, 20.11], [-6.43, 9.1, 22.25], [0.0, 1.52, 22.25], [-6.43, 6.07, 22.25], [4.28, 6.06, 24.39], [2.15, 4.55, 24.39], [0.0, 3.03, 24.37], [2.14, 3.04, 26.53], [0.0, 1.5, 26.48], [-6.37, 6.13, 26.46], [-4.25, 12.09, 28.47], [2.16, 4.6, 28.6], [0.12, 2.95, 28.71], [0.0, 6.03, 7.33], [-2.14, 4.45, 7.43], [0.0, 9.08, 7.13], [-2.14, 3.03, 9.38], [-0.0, 7.57, 9.43], [-2.15, 6.08, 9.41], [0.0, 6.07, 11.55], [-2.15, 4.55, 11.55], [-4.29, 3.03, 11.55], [-2.14, 3.03, 13.68], [0.0, 7.58, 13.68], [2.14, 6.07, 13.68], [-4.29, 6.07, 15.82], [-2.14, 4.55, 15.82], [0.0, 9.1, 15.82], [-2.14, 3.03, 17.96], [0.0, 7.58, 17.96], [2.14, 6.07, 17.96], [0.0, 6.07, 20.11], [-2.14, 4.55, 20.11], [0.0, 9.1, 20.11], [-2.14, 3.03, 22.25], [0.0, 7.58, 22.25], [2.14, 6.07, 22.25], [-0.03, 6.05, 24.41], [-2.14, 4.55, 24.41], [0.01, 9.08, 24.38], [-2.09, 3.02, 26.52], [-0.01, 7.52, 26.49], [2.08, 6.09, 26.55], [0.04, 6.12, 29.03], [-2.02, 4.48, 28.71], [-4.26, 3.09, 28.46], [-3.5, 8.16, 48.24], [-0.45, 4.87, 48.72], [-1.58, 7.25, 48.86], [0.81, 6.47, 47.73], [-3.99, 6.04, 48.07], [-2.29, 3.78, 48.7], [1.02, 1.51, 46.83], [-3.27, 4.53, 47.26], [0.76, 3.61, 47.49], [-3.4, 10.39, 47.58], [-1.51, 5.51, 46.94], [-0.48, 9.33, 47.25], [-5.38, 8.25, 47.09], [3.45, 6.61, 46.82], [-0.7, 7.43, 47.16], [3.1, 4.48, 46.82], [-0.17, 6.99, 45.33], [-2.56, 7.97, 46.31], [-2.34, 3.47, 45.68], [-4.3, 5.19, 45.54], [-0.26, 4.55, 45.36], [-2.12, 10.24, 45.72], [2.13, 7.39, 45.25], [-4.48, 7.34, 45.18], [1.93, 4.91, 44.92], [-4.22, 9.9, 44.92], [0.19, 2.37, 44.85], [-6.73, 6.4, 45.0], [-3.32, 4.31, 43.64], [-7.54, 7.37, 43.43], [-3.37, 6.69, 43.43], [1.14, 8.07, 43.43], [-5.89, 8.48, 43.43], [3.67, 6.27, 43.42], [-1.07, 5.08, 43.43], [-1.15, 9.67, 43.43], [-5.4, 10.41, 43.42], [-1.11, 7.38, 43.24], [-4.13, 9.89, 42.05], [1.91, 4.86, 42.05], [-6.6, 6.48, 41.91], [0.09, 2.21, 41.91], [-4.44, 7.51, 41.69], [2.22, 7.24, 41.7], [-2.01, 10.35, 41.44], [-0.21, 4.4, 41.44], [-2.28, 7.96, 41.23], [0.05, 6.79, 41.23], [-4.17, 5.35, 41.1], [-2.35, 3.34, 41.1], [-7.55, 7.38, 39.88], [-3.25, 4.34, 39.71], [0.92, 3.65, 39.71], [-3.14, 11.1, 39.71], [-1.6, 5.45, 39.71], [-0.62, 9.3, 39.71], [-5.36, 8.11, 39.71], [3.14, 6.64, 39.71], [-1.11, 7.37, 39.7], [-5.4, 10.41, 39.53], [0.16, 6.86, 38.33], [-2.38, 7.89, 38.33], [-2.31, 3.45, 38.19], [-4.2, 5.24, 38.19], [-0.15, 4.48, 37.97], [-2.07, 10.28, 37.98], [2.28, 7.32, 37.72], [-4.5, 7.43, 37.73], [2.01, 4.93, 37.51], [-4.24, 9.83, 37.51], [0.12, 2.31, 37.38], [-6.63, 6.37, 37.38], [-3.26, 4.35, 36.17], [-7.55, 7.36, 36.01], [-3.29, 6.71, 36.05], [1.27, 8.13, 35.9], [-5.9, 8.47, 35.98], [3.67, 6.25, 35.99], [-1.03, 4.99, 35.93], [-1.15, 9.61, 36.05], [-5.38, 10.38, 35.99], [-1.08, 7.33, 35.82], [-4.06, 9.85, 34.72], [2.05, 4.81, 34.45], [-6.61, 6.41, 34.49], [0.1, 2.21, 34.48], [-4.35, 7.45, 34.27], [2.31, 7.18, 34.21], [-1.99, 10.28, 34.05], [-0.14, 4.35, 33.85], [-2.18, 7.98, 33.84], [0.17, 6.7, 33.83], [-4.14, 5.12, 33.99], [-2.31, 2.96, 32.9], [-7.4, 7.38, 32.53], [-3.37, 4.5, 32.29], [0.93, 3.52, 32.16], [-3.2, 10.89, 32.17], [-1.8, 5.53, 32.84], [-0.58, 9.18, 32.27], [-5.35, 8.2, 32.54], [3.24, 6.66, 32.19], [-1.0, 7.22, 32.35], [-5.53, 10.33, 32.31], [0.39, 6.78, 31.02], [-2.32, 7.46, 30.92], [-2.44, 4.41, 30.6], [-4.72, 5.48, 31.19], [-2.06, 9.83, 30.72], [-2.05, 2.04, 30.82]], "largest_force_eV_per_A": 0.042}, "notes_on_the_results": {"warnings": ["Y₃TaO₇'s bare levels, and so the dipole, are those of its partly filled plane, and may be far from a real surface's. So may the line-up, where the crystals hardly bond.", "The joined cell has next to no gap in r²SCAN, so the offsets depend on how the states there are filled.", "The joined cell has rearranged, moving an atom of Sc in ScNiSb by 1.3 Å, and another search could end elsewhere.", "The crystals have begun to react or mix, and the values include that. These atoms have lost at least half of their shortest bonds to their own crystal, and are bonded to the other: 1 Sc of ScNiSb (from Ni to O).", "Alone, the slab of Y₃TaO₇ has rearranged, moving an atom of Y by 1.4 Å, much as in the joined cell. Its bare levels are that slab's, and the work is measured against it."]}, "run_times": ["structure search with the learned potential PET-MAD and D3 (209 atoms): 1,668 s on 16 vCPUs (AMD EPYC).", "r²SCAN+rVV10 potentials and edges of a bulk crystal in our DFT code, 2 runs (3 to 22 atoms): 5 to 15 s each on 16 vCPUs (AMD EPYC).", "HSE06 band edges of a bulk crystal in our DFT code (3 atoms): 17 s on 16 vCPUs (AMD EPYC).", "HSE06 band edges of a bulk crystal in our DFT code (22 atoms): 13 s on 60 vCPUs (AMD EPYC).", "r²SCAN+rVV10 relaxation of a slab in our DFT code, 5 runs (99 to 209 atoms): 102 to 1,621 s each on 16 vCPUs (AMD EPYC, Intel Xeon).", "r²SCAN+rVV10 single point of a slab in our DFT code, 5 runs (99 to 209 atoms): 71 to 583 s each on 16 vCPUs (AMD EPYC)."]}